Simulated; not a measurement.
{"material": "R-3c ScBO₃(10-14) on P4₁2₁2 SiO₂(001)", "family": "junctions of semiconductors and insulators", "design": {"substrate": "SiO2 P4_12_12", "film": "ScBO3", "fit": 1}, "method": "One abrupt interface between two stoichiometric slabs in vacuum, at 0 K, with the film strained to the substrate. Indices are on the axes of each space group's standard setting. Each crystal was relaxed beforehand in r²SCAN+rVV10 in VASP. The learned potential PET-MAD ranked its faces and endings, and with D3 chose the arrangement, and but for magnetic metals and some other magnets set the film's thinning and inner displacements and each slab's far face, which DFT holds as they are. r²SCAN+rVV10 in our DFT code (PAW, 480 eV, dipole correction) relaxed up to 6 Å on each side of the interface, and the same atoms of each slab alone, for up to three pairs of endings. The values are those of the pair with the highest work of separation less the cost of its two cuts, which is the potential's less what the bare slabs gain in DFT. That pair's bare substrate is then looked up in a table, made once beforehand, of the slabs that this library's calculations relaxed for the same cut of that face. The lowest in the same cell and on the same k-mesh is taken, unless one on another mesh, or in a smaller cell that tiles this one, is clearly lower. Any with more paired anions is passed over. The table's slab is run as it stands, in this cell and on this k-mesh, and here it's 0.62 J/m² lower than the search's own. So the work of separation, the substrate's bare levels and the dipole are that slab's. The bare film is the search's own, and may not be its lowest. The field that carries the joined cell's band edges to the interface is still fitted with the search's own slab. Band edges are those of the unstrained bulk crystals in HSE06, plus any spin–orbit shift, lined up by the atoms' potentials in each slab's middle, and followed to the interface along any field there.", "check_against_measurements": {"summary": "The valence offsets were compared with published measurements on 103 pairs, whatever face was measured, and the conduction offsets on 40, many of them derived from measured gaps. They were 0.91 and 0.93 eV off (root mean square). Half of the valence offsets were within 0.38 eV, but 19 missed by over 1 eV, and the worst by 3.9 eV. Sorted afterwards, those with a face that is said to be made neutral by a partly filled plane, or with a warning of a field, did no better than predicting no change, and those with a gap of over 6 eV were about 1.2 eV off. The work and the dipole are unchecked. About a fifth of the library was added after this comparison: most of its magnets, ordered alloys and semimetals, every crystal of over 24 atoms, and those with Pr, Nd or a noble gas.", "properties": {"valence offset": {"bar": "missed, with a mean error in a change of 0.92 eV, against a bar of 0.35 and 1.76 for predicting no change", "least_change_taken_as_resolved": "0.95 eV"}, "conduction offset": {"bar": "missed, with a mean error in a change of 0.70 eV, against a bar of 0.35 and 1.42 for predicting no change", "least_change_taken_as_resolved": "0.95 eV"}}}, "known_limit": "Our DFT code often warns that a k-mesh, which is shifted off Γ, lacks the crystal's symmetry. For 107 bulk crystals with that warning, the HSE06 gaps were within 0.1 eV of VASP's. Its effect on the slabs is untested.", "warnings": ["Nothing tests how far the two crystals would react in time, or whether this interface could be grown. Other faces, endings or oxygen contents can give very different values."], "caution": "Some of these results are doubtful; see the notes after them.", "substrate": {"formula": "SiO2", "space_group": "P4_12_12", "lattice_lengths_A": [4.954, 4.954, 6.855], "face": "(001)", "cells_in_the_ending": 1, "outer_planes_before_relaxing": "O, Si at 0.4 Å, O at 0.9 Å, O at 1.7 Å", "on_the_relaxed_bare_face": "each element's outermost atom lies at a depth of 0.0 Å for O and 1.1 Å for Si", "hse06_gap_eV": 7.56, "r2scan_rvv10_gap_without_spin_orbit_coupling_eV": 6.27, "spin_orbit_coupling_included": false, "bare_ionisation_energy_eV": null, "bare_electron_affinity_eV": null}, "film": {"formula": "ScBO3", "space_group": "R-3c", "lattice_lengths_A": [4.764, 4.764, 15.254], "face": "(10-14)", "cells_in_the_ending": 1, "outer_planes_before_relaxing": "O₂, Sc₂B₂O₂ at 0.8 Å, O₂ at 1.6 Å, O₂ at 2.8 Å", "on_the_relaxed_bare_face": "each element's outermost atom lies at a depth of 0.0 Å for O, 0.7 Å for B and 0.8 Å for Sc", "note": "The lattice lengths are the unstrained crystal's, and the bare levels the strained film's.", "hse06_gap_eV": 6.32, "r2scan_rvv10_gap_without_spin_orbit_coupling_eV": 4.82, "spin_orbit_coupling_included": false, "bare_ionisation_energy_eV": 8.38, "bare_electron_affinity_eV": 2.06}, "fit": "2 cells of ScBO₃(10-14) on 3 of SiO₂(001), with [1-210] along [100], in 73.6 Å² and 239 atoms; the film is strained by +4.0% and −0.8% in the plane and −0.7% along its normal", "values": {"valence_offset_eV": 0.31, "conduction_offset_eV": -0.92, "work_of_separation_J_per_m2": 1.35, "shortest_distance_across_A": 1.69, "interface_dipole_eV": null, "alignment": "straddling (type I), with the lower conduction edge in ScBO₃ and the higher valence edge in ScBO₃"}, "standard_errors": {}, "definitions": {"valence_offset_eV": "The film's valence edge less the substrate's.", "conduction_offset_eV": "The film's conduction edge less the substrate's.", "work_of_separation_J_per_m2": "The energy to part the interface into two relaxed slabs, with the film still strained.", "shortest_distance_across_A": "The shortest distance between an atom of the substrate and one of the film.", "interface_dipole_eV": "How far joining raises the film's levels against the substrate's, from where a common vacuum level puts them."}, "search": ["the learned potential PET-MAD, with D3's dispersion, relaxed 32 placings of 2 pairs of endings, and has a work of separation of 1.95 J/m² for this one, against its own bare slabs", "SiO₂ ends, before relaxing and in one cell of its face, in O, Si at 0.4 Å, O at 0.9 Å, O at 1.7 Å", "ScBO₃ ends, before relaxing and in one cell of its face, in O₂, Sc₂B₂O₂ at 0.8 Å, O₂ at 1.6 Å, O₂ at 2.8 Å"], "other_endings": ["with SiO₂ ending in O, Si at 1.3 Å, O at 1.7 Å, O at 2.5 Å, the search's own cells rank 0.46 J/m² behind in the same DFT, and that pair was taken no further"], "bonding": "shortest distance across 1.69 Å (O–Si, the film's atom first); contacts within 1.17 times their covalent radii and 0.7 Å of both atoms' shortest: O–Si 2.7 per nm² at 1.69–1.71 Å, Sc–O 2.7 per nm² at 1.91–2.01 Å", "structure": {"cell_A": [[4.954, 0.0, 0.0], [0.0, 14.861, 0.0], [0.0, 0.0, 50.4]], "symbols": "O Si O O Si O O Si O O Si O O Si O O Si O O Si O O Si O O Si O O Si O O Si O O Si O O Si O O Si O O Si O O Si O O Si O O Si O O Si O O Si O O Si O O Si O O Si O O Si O O Si O O Si O O Si O O Si O O Si O O Si O O Si O O Si O O Si O O O Sc Sc B B O O O O O O Sc Sc B B O O O O O O Sc Sc B B O O O O O O Sc Sc B B O O O O O O Sc Sc B B O O O O O O Sc Sc B B O O O O O O Sc Sc B B O O O O O O Sc Sc B B O O O O O O Sc Sc B B O O O O O O Sc Sc B B O O O O O O Sc Sc B B O O O O O O Sc Sc B B O O O O O O Sc Sc B B O O O O O O Sc Sc B B O O O O", "substrate_atoms": 99, "positions_from_the_learned_potential_A": [[4.17, 1.31, 6.54], [0.48, 0.94, 7.29], [1.1, 4.43, 7.46], [1.34, 1.92, 8.22], [1.53, 3.46, 8.67], [3.06, 3.67, 9.11], [0.59, 3.77, 9.95], [4.0, 3.99, 10.39], [3.79, 0.58, 10.82], [3.65, 3.05, 11.64], [3.44, 1.51, 12.09], [1.91, 1.3, 12.54], [4.38, 1.17, 13.36], [0.96, 0.96, 13.81], [1.17, 4.38, 14.26], [1.3, 1.91, 15.07], [1.51, 3.44, 15.52], [3.05, 3.65, 15.97], [0.57, 3.78, 16.79], [3.99, 3.99, 17.24], [3.78, 0.57, 17.69], [3.65, 3.05, 18.5], [3.44, 1.51, 18.95], [1.91, 1.43, 19.49], [4.37, 1.13, 20.2], [0.94, 1.05, 20.72], [1.27, 4.52, 21.41], [1.01, 2.03, 22.02], [0.95, 3.52, 22.65], [2.04, 3.54, 23.87], [4.5, 3.99, 23.3], [3.32, 4.47, 24.3], [3.41, 13.56, 24.85], [4.17, 6.26, 6.54], [0.48, 5.9, 7.29], [1.1, 9.39, 7.46], [1.34, 6.87, 8.22], [1.53, 8.41, 8.67], [3.06, 8.62, 9.11], [0.59, 8.73, 9.95], [4.0, 8.94, 10.39], [3.79, 5.53, 10.82], [3.65, 8.0, 11.64], [3.44, 6.47, 12.09], [1.91, 6.26, 12.54], [4.38, 6.13, 13.36], [0.96, 5.92, 13.81], [1.17, 9.34, 14.26], [1.3, 6.86, 15.07], [1.51, 8.39, 15.52], [3.05, 8.6, 15.97], [0.57, 8.73, 16.79], [3.99, 8.94, 17.24], [3.78, 5.52, 17.69], [3.65, 8.0, 18.5], [3.44, 6.47, 18.95], [1.94, 6.21, 19.47], [4.43, 6.15, 20.22], [1.0, 5.98, 20.77], [1.33, 9.31, 20.91], [1.37, 7.01, 21.97], [1.67, 8.55, 22.29], [3.18, 8.83, 22.8], [0.74, 9.11, 23.49], [4.19, 9.57, 23.82], [2.99, 6.01, 24.5], [4.17, 11.22, 6.54], [0.48, 10.85, 7.29], [1.1, 14.34, 7.46], [1.34, 11.82, 8.22], [1.53, 13.36, 8.67], [3.06, 13.58, 9.11], [0.59, 13.68, 9.95], [4.0, 13.9, 10.39], [3.79, 10.48, 10.82], [3.65, 12.95, 11.64], [3.44, 11.42, 12.09], [1.91, 11.21, 12.54], [4.38, 11.08, 13.36], [0.96, 10.87, 13.81], [1.17, 14.29, 14.26], [1.3, 11.82, 15.07], [1.51, 13.35, 15.52], [3.05, 13.56, 15.97], [0.57, 13.69, 16.79], [3.99, 13.9, 17.24], [3.78, 10.48, 17.69], [3.65, 12.95, 18.5], [3.44, 11.42, 18.95], [1.86, 11.24, 19.22], [4.34, 10.96, 20.19], [0.97, 10.82, 20.49], [1.27, 14.39, 21.13], [1.3, 11.76, 21.72], [1.66, 13.26, 22.19], [3.27, 13.27, 22.35], [0.71, 13.4, 23.5], [4.14, 12.83, 23.67], [4.03, 11.17, 23.78], [3.81, 11.31, 43.85], [0.61, 7.6, 43.86], [2.12, 6.6, 43.05], [2.3, 10.31, 43.05], [4.74, 8.44, 43.18], [4.64, 12.16, 43.18], [3.34, 8.41, 43.26], [1.08, 12.13, 43.27], [0.41, 9.38, 42.33], [4.02, 13.1, 42.34], [1.51, 6.88, 41.13], [2.91, 10.59, 41.13], [4.72, 9.61, 40.38], [4.66, 13.33, 40.38], [2.2, 11.48, 40.34], [2.22, 7.77, 40.34], [0.82, 11.49, 40.36], [3.6, 7.78, 40.36], [2.92, 12.36, 39.56], [1.5, 8.64, 39.56], [3.97, 9.9, 38.4], [0.45, 6.19, 38.4], [2.21, 12.63, 37.59], [2.21, 8.91, 37.59], [4.69, 7.06, 37.59], [4.69, 10.77, 37.59], [3.3, 7.06, 37.59], [1.12, 10.77, 37.59], [0.45, 7.92, 36.78], [3.97, 11.64, 36.78], [1.5, 12.91, 35.61], [2.93, 9.19, 35.61], [4.69, 8.2, 34.81], [4.69, 11.92, 34.81], [2.22, 10.06, 34.81], [2.21, 6.35, 34.81], [0.83, 10.06, 34.8], [3.6, 6.35, 34.81], [2.93, 10.93, 34.0], [1.5, 7.21, 34.0], [3.97, 8.48, 32.83], [0.45, 12.2, 32.83], [2.21, 11.21, 32.02], [2.21, 7.49, 32.02], [4.69, 13.07, 32.02], [4.69, 9.35, 32.02], [3.3, 13.07, 32.02], [1.12, 9.35, 32.03], [0.45, 6.5, 31.21], [3.97, 10.22, 31.22], [1.5, 11.46, 30.08], [2.98, 7.78, 30.04], [4.72, 6.79, 29.18], [4.67, 10.48, 29.35], [2.21, 8.63, 29.27], [2.23, 12.34, 29.29], [0.83, 8.57, 29.31], [3.62, 12.33, 29.33], [2.86, 9.55, 28.47], [1.54, 13.19, 28.47], [3.99, 7.34, 27.1], [0.39, 10.39, 27.47], [2.2, 10.09, 26.59], [2.14, 6.4, 26.28], [4.9, 11.4, 26.62], [4.68, 8.14, 26.24], [3.55, 11.62, 26.6], [1.1, 8.18, 26.14], [0.99, 11.89, 25.89], [3.89, 9.02, 25.39], [3.81, 3.88, 43.85], [0.61, 0.17, 43.86], [2.12, 14.03, 43.05], [2.3, 2.88, 43.05], [4.74, 1.01, 43.18], [4.64, 4.73, 43.18], [3.34, 0.98, 43.26], [1.08, 4.7, 43.27], [0.41, 1.95, 42.33], [4.02, 5.67, 42.34], [1.51, 14.31, 41.13], [2.91, 3.16, 41.13], [4.72, 2.18, 40.38], [4.66, 5.9, 40.38], [2.2, 4.05, 40.34], [2.22, 0.34, 40.34], [0.82, 4.06, 40.36], [3.6, 0.35, 40.36], [2.92, 4.93, 39.56], [1.5, 1.21, 39.56], [3.97, 2.47, 38.4], [0.45, 13.62, 38.4], [2.21, 5.2, 37.59], [2.21, 1.48, 37.59], [4.69, 14.49, 37.59], [4.69, 3.34, 37.59], [3.3, 14.49, 37.59], [1.12, 3.34, 37.59], [0.45, 0.49, 36.78], [3.97, 4.21, 36.78], [1.5, 5.48, 35.61], [2.93, 1.76, 35.61], [4.69, 0.77, 34.81], [4.69, 4.49, 34.81], [2.22, 2.63, 34.81], [2.21, 13.78, 34.81], [0.83, 2.63, 34.8], [3.6, 13.78, 34.81], [2.93, 3.5, 34.0], [1.5, 14.64, 34.0], [3.97, 1.05, 32.83], [0.45, 4.77, 32.83], [2.21, 3.78, 32.02], [2.21, 0.06, 32.02], [4.69, 5.64, 32.02], [4.69, 1.92, 32.02], [3.3, 5.64, 32.02], [1.12, 1.92, 32.03], [0.45, 13.93, 31.21], [3.97, 2.79, 31.22], [1.55, 4.11, 29.99], [2.96, 0.34, 30.07], [4.74, 14.18, 29.23], [4.77, 3.06, 29.22], [2.26, 1.2, 29.25], [2.25, 4.97, 29.14], [0.88, 1.2, 29.24], [3.64, 4.92, 29.07], [2.98, 2.06, 28.43], [1.56, 5.9, 28.38], [4.1, 14.4, 27.33], [0.53, 3.24, 27.26], [2.33, 2.12, 26.47], [2.34, 13.46, 26.42], [4.95, 4.13, 26.37], [4.71, 0.41, 26.42], [3.59, 3.93, 25.9], [1.16, 0.41, 26.31], [0.66, 5.16, 25.86], [3.94, 1.29, 25.76]], "relaxed_positions_A": [[4.17, 1.31, 6.54], [0.48, 0.94, 7.29], [1.1, 4.43, 7.46], [1.34, 1.92, 8.22], [1.53, 3.46, 8.67], [3.06, 3.67, 9.11], [0.59, 3.77, 9.95], [4.0, 3.99, 10.39], [3.79, 0.58, 10.82], [3.65, 3.05, 11.64], [3.44, 1.51, 12.09], [1.91, 1.3, 12.54], [4.38, 1.17, 13.36], [0.96, 0.96, 13.81], [1.17, 4.38, 14.26], [1.3, 1.91, 15.07], [1.51, 3.44, 15.52], [3.05, 3.65, 15.97], [0.57, 3.78, 16.79], [3.99, 3.99, 17.24], [3.78, 0.57, 17.69], [3.65, 3.05, 18.5], [3.44, 1.51, 18.95], [1.91, 1.43, 19.49], [4.38, 1.13, 20.2], [0.94, 1.05, 20.72], [1.26, 4.52, 21.41], [1.02, 2.03, 22.02], [0.96, 3.52, 22.64], [2.05, 3.54, 23.86], [4.5, 3.97, 23.31], [3.33, 4.47, 24.3], [3.42, 13.56, 24.85], [4.17, 6.26, 6.54], [0.48, 5.9, 7.29], [1.1, 9.39, 7.46], [1.34, 6.87, 8.22], [1.53, 8.41, 8.67], [3.06, 8.62, 9.11], [0.59, 8.73, 9.95], [4.0, 8.94, 10.39], [3.79, 5.53, 10.82], [3.65, 8.0, 11.64], [3.44, 6.47, 12.09], [1.91, 6.26, 12.54], [4.38, 6.13, 13.36], [0.96, 5.92, 13.81], [1.17, 9.34, 14.26], [1.3, 6.86, 15.07], [1.51, 8.39, 15.52], [3.05, 8.6, 15.97], [0.57, 8.73, 16.79], [3.99, 8.94, 17.24], [3.78, 5.52, 17.69], [3.65, 8.0, 18.5], [3.44, 6.47, 18.95], [1.94, 6.22, 19.47], [4.43, 6.15, 20.22], [0.99, 5.98, 20.77], [1.33, 9.3, 20.9], [1.35, 7.0, 21.98], [1.66, 8.55, 22.29], [3.18, 8.83, 22.79], [0.73, 9.12, 23.49], [4.18, 9.57, 23.82], [3.01, 6.02, 24.5], [4.17, 11.22, 6.54], [0.48, 10.85, 7.29], [1.1, 14.34, 7.46], [1.34, 11.82, 8.22], [1.53, 13.36, 8.67], [3.06, 13.58, 9.11], [0.59, 13.68, 9.95], [4.0, 13.9, 10.39], [3.79, 10.48, 10.82], [3.65, 12.95, 11.64], [3.44, 11.42, 12.09], [1.91, 11.21, 12.54], [4.38, 11.08, 13.36], [0.96, 10.87, 13.81], [1.17, 14.29, 14.26], [1.3, 11.82, 15.07], [1.51, 13.35, 15.52], [3.05, 13.56, 15.97], [0.57, 13.69, 16.79], [3.99, 13.9, 17.24], [3.78, 10.48, 17.69], [3.65, 12.95, 18.5], [3.44, 11.42, 18.95], [1.86, 11.24, 19.22], [4.34, 10.97, 20.2], [0.97, 10.81, 20.49], [1.27, 14.39, 21.13], [1.31, 11.75, 21.72], [1.66, 13.25, 22.2], [3.27, 13.27, 22.35], [0.7, 13.39, 23.5], [4.13, 12.83, 23.67], [4.02, 11.17, 23.77], [3.81, 11.3, 43.85], [0.61, 7.59, 43.85], [2.13, 6.58, 43.04], [2.3, 10.3, 43.04], [4.74, 8.43, 43.18], [4.64, 12.14, 43.18], [3.34, 8.4, 43.26], [1.08, 12.11, 43.26], [0.41, 9.37, 42.33], [4.02, 13.08, 42.33], [1.51, 6.86, 41.12], [2.92, 10.58, 41.13], [4.72, 9.6, 40.37], [4.66, 13.32, 40.37], [2.2, 11.47, 40.34], [2.22, 7.76, 40.34], [0.82, 11.48, 40.36], [3.6, 7.76, 40.36], [2.92, 12.34, 39.55], [1.51, 8.63, 39.55], [3.98, 9.89, 38.39], [0.45, 6.18, 38.39], [2.21, 12.62, 37.58], [2.21, 8.9, 37.58], [4.69, 7.04, 37.58], [4.69, 10.76, 37.58], [3.3, 7.04, 37.58], [1.12, 10.76, 37.58], [0.45, 7.91, 36.77], [3.97, 11.63, 36.77], [1.5, 12.9, 35.61], [2.93, 9.18, 35.61], [4.69, 8.19, 34.8], [4.69, 11.91, 34.8], [2.22, 10.05, 34.8], [2.21, 6.33, 34.8], [0.83, 10.05, 34.8], [3.6, 6.33, 34.8], [2.93, 10.91, 33.99], [1.5, 7.2, 33.99], [3.98, 8.47, 32.83], [0.45, 12.19, 32.83], [2.21, 11.2, 32.02], [2.21, 7.48, 32.02], [4.69, 13.05, 32.02], [4.69, 9.34, 32.02], [3.3, 13.06, 32.02], [1.12, 9.34, 32.02], [0.45, 6.49, 31.21], [3.97, 10.21, 31.21], [1.5, 11.46, 30.08], [2.98, 7.77, 30.03], [4.72, 6.79, 29.18], [4.67, 10.48, 29.34], [2.21, 8.63, 29.26], [2.23, 12.34, 29.29], [0.83, 8.57, 29.31], [3.62, 12.33, 29.32], [2.87, 9.55, 28.46], [1.54, 13.19, 28.46], [3.99, 7.34, 27.1], [0.39, 10.41, 27.47], [2.2, 10.09, 26.6], [2.15, 6.4, 26.28], [4.89, 11.41, 26.61], [4.68, 8.14, 26.24], [3.54, 11.62, 26.6], [1.1, 8.18, 26.15], [0.97, 11.9, 25.88], [3.89, 9.02, 25.38], [3.81, 3.87, 43.85], [0.61, 0.16, 43.85], [2.13, 14.02, 43.04], [2.3, 2.87, 43.04], [4.74, 1.0, 43.18], [4.64, 4.71, 43.18], [3.34, 0.97, 43.26], [1.08, 4.68, 43.26], [0.41, 1.94, 42.33], [4.02, 5.65, 42.33], [1.51, 14.29, 41.12], [2.92, 3.15, 41.13], [4.72, 2.17, 40.37], [4.66, 5.89, 40.37], [2.2, 4.04, 40.34], [2.22, 0.33, 40.34], [0.82, 4.05, 40.36], [3.6, 0.33, 40.36], [2.92, 4.91, 39.55], [1.51, 1.2, 39.55], [3.98, 2.46, 38.39], [0.45, 13.61, 38.39], [2.21, 5.19, 37.58], [2.21, 1.47, 37.58], [4.69, 14.47, 37.58], [4.69, 3.33, 37.58], [3.3, 14.48, 37.58], [1.12, 3.33, 37.58], [0.45, 0.48, 36.77], [3.97, 4.19, 36.77], [1.5, 5.47, 35.61], [2.93, 1.75, 35.61], [4.69, 0.76, 34.8], [4.69, 4.48, 34.8], [2.22, 2.62, 34.8], [2.21, 13.76, 34.8], [0.83, 2.62, 34.8], [3.6, 13.76, 34.8], [2.93, 3.48, 33.99], [1.5, 14.63, 33.99], [3.98, 1.04, 32.83], [0.45, 4.76, 32.83], [2.21, 3.77, 32.02], [2.21, 0.05, 32.02], [4.69, 5.62, 32.02], [4.69, 1.91, 32.02], [3.3, 5.63, 32.02], [1.12, 1.91, 32.02], [0.45, 13.92, 31.21], [3.97, 2.78, 31.21], [1.55, 4.1, 29.98], [2.96, 0.33, 30.06], [4.73, 14.17, 29.23], [4.76, 3.05, 29.22], [2.26, 1.19, 29.25], [2.25, 4.96, 29.14], [0.88, 1.2, 29.23], [3.64, 4.91, 29.06], [2.98, 2.06, 28.42], [1.56, 5.89, 28.37], [4.1, 14.4, 27.32], [0.53, 3.24, 27.25], [2.33, 2.12, 26.47], [2.34, 13.46, 26.42], [4.95, 4.14, 26.36], [4.71, 0.42, 26.42], [3.59, 3.94, 25.9], [1.16, 0.42, 26.31], [0.68, 5.15, 25.84], [3.93, 1.3, 25.76]], "largest_force_eV_per_A": 0.038}, "notes_on_the_results": {"warnings": ["The joined cell has rearranged, moving an atom of O in SiO₂ by 1.9 Å, and another search could end elsewhere.", "Alone, the slab of SiO₂ has rearranged, moving an atom of O by 2.5 Å. Its bare levels are that slab's, and the work is measured against it.", "The method joins the film to the table's slab again only where under 0.5 J/m² of work is left, so this joined cell is the search's own, and may not be the lowest. A lower one would have a higher work, and could have another line-up and dipole.", "The comparison with measurements had each search's own bare slabs and joined cell, so it doesn't test a work that is found this way."], "why_null": "Values of bare_ionisation_energy_eV, bare_electron_affinity_eV and interface_dipole_eV that aren't known to be sound are left out."}, "run_times": ["structure search with the learned potential PET-MAD and D3 (239 atoms): 872 s on 16 vCPUs (Intel Xeon).", "r²SCAN+rVV10 potentials and edges of a bulk crystal in our DFT code, 2 runs (10 to 12 atoms): 4 to 5 s each on 16 vCPUs (AMD EPYC).", "HSE06 band edges of a bulk crystal in our DFT code, 2 runs (10 to 12 atoms): 8 to 11 s each on 16 vCPUs (AMD EPYC, Intel Xeon).", "r²SCAN+rVV10 relaxation of a slab in our DFT code, 5 runs (99 to 239 atoms): 92 to 762 s each on 16 vCPUs (AMD EPYC, Intel Xeon).", "r²SCAN+rVV10 single point of a slab in our DFT code, 5 runs (99 to 239 atoms): 32 to 132 s each on 16 vCPUs (AMD EPYC, Intel Xeon).", "r²SCAN+rVV10 single point of the table's slab in our DFT code (99 atoms): 35 s on 16 vCPUs (AMD EPYC).", "HSE06 band edges of SiO₂, at listed points and over the zone, in our DFT code (12 atoms): 13 s on 16 vCPUs (AMD EPYC).", "HSE06 band edges of ScBO₃, at listed points and over the zone, in our DFT code (10 atoms): 14 s on 16 vCPUs (AMD EPYC)."]}